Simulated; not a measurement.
{"reaction": "Zn(C2H5)2 + O → Zn(C2H4)(C2H5) + OH", "what": "Abstraction in the gas: O takes H from C.", "about": "One reaction of two uncharged molecules in the gas. The first is a precursor for atomic layer or chemical vapour deposition, a fragment of one or the product of its earlier exchanges, and the other a co-reactant, etchant, by-product or radical that it may meet. Such reactions run where doses overlap, and are only analogues of those on a surface. The reaction was listed by rule, so the same pair may react faster in another way, and its molecules may never have been made. Each is taken as a monomer, though some, such as BH3 and many of Al's, dimerise. Formulas show which atoms are joined, and no multiple bonds.", "method": {"program": "PySCF 2.15.1, in Gaussian basis sets with density fitting. Elements beyond Kr have scalar-relativistic core potentials, and lighter ones no relativity.", "search": "The learned potential OrbMol-v2 searched each molecule's shapes, conformers and spins. It sought the path from random guesses with the bonds half made, and by drawing the free molecules together, and followed each saddle down on both sides. Isomers of one complex are taken to interconvert freely.", "structures": "The lowest few forms of each molecule and the lowest path's saddles were relaxed in ωB97X-D3(BJ), in def2-TZVP with def2-SVP on C and H. So were that path's intermediates, and the reactants' complex and the deepest one where the potential binds them by over 34 kJ/mol, in one whole spin. That functional also gave the harmonic vibrations (by finite differences), the dipoles, the Mayer bond orders and the Hirshfeld charges, whose free atoms are spherical, spin-restricted Hartree–Fock ones.", "energies": "Single points on those structures in def2-TZVPD, with no counterpoise correction. ωB97M-V is the main method, and each molecule has the spin that is lowest in it. Open shells are unrestricted, and so is a singlet saddle, pair's complex or molecule with a partly filled d shell, where ωB97X-D3(BJ) finds that lower. Those states were tested for stability only in that functional, from which the others start. The d⁰ molecules of Cr, Ru and Os were tested too, unless a doubt says otherwise, but are taken as open shells only where all four functionals prefer that by 8 kJ/mol or more, since exact exchange favours it. Other singlet molecules are restricted and untested. r²SCAN has no exact exchange, and usually puts barriers too low. Spin–orbit coupling is left out, but for the levels of free O, OH and halogen atoms, which are from separate first-order PBE0 runs in our DFT code.", "CCSD(T)": "On restricted Hartree–Fock orbitals with a frozen core, in def2-TZVPP, plus MP2's change on going to def2-QZVPP. It isn't extrapolated to a complete basis. Transition metals' outer s and p shells, and the d shells of Ga to Br and In to I, are correlated in these valence bases with no counterpoise correction, which overbinds their saddles and complexes (by up to 26 kJ/mol, or 39%, in a few tests in MP2).", "thermal_terms": "Ideal gases at 1 bar, of rigid rotors with unscaled harmonic vibrations, each in one conformer. The entropy of modes under about 100 cm⁻¹ is damped by Grimme's formula. All the methods share these terms.", "rates": "Transition-state theory from the free reactants over each saddle, with Eckart's tunnelling. That is in series with their meeting, as hard spheres 5 Å across, and with the products' parting, by detailed balance with such a meeting (or for a single product, with its falling apart at kT/h). They're forward rates, in the limit of high pressure, with any complex in a steady state. An error of 10 kJ/mol changes one eightfold at 300 °C. The shared entropies' error can be tenfold too, and isn't in the spread."}, "known_errors": ["Against measurements on small molecules, ωB97M-V missed three of our five marks. Its reaction enthalpies are off by 7 kJ/mol on average (8%) in 27 cases with no transition metal, which passed, and by 20 (24%) in 14 with one, which missed. Its 16 rates of abstraction are off threefold on average, which passed. Its 12 other rates are off twentyfold, and their changes between like cases by 106%, which missed. The worst are its only two of transition metals: Ti(NMe2)4 with NH3 is ten million times too slow, for no known reason, and Fe(CO)4 with H2, which changes spin, 20,000 times too fast. Its 20 activation energies are off by 7 kJ/mol (42%), which missed. In that order CCSD(T), which lacks that Ti case, is off by 6%, 16%, elevenfold, eightfold and 21%. Four more cases have no calculated rate. Nearly all the rates are of silanes and germanes, and none is of Mo, W, Ru, Rh or Ir, nor of an exchange between centres, a silylation, an addition to an oxo or a transfer of O.", "In 47 random cases with a rate, most of them small, a separate search from other random starts gave one over ten times higher in 1 (2%), by 300,000 times, and over ten times lower in 2.", "DFT refines only the potential's lowest saddle for a stage, unless that fails. "], "molecules": {"Zn(C2H5)2": {"spin": "singlet", "reacting_bonds": ["C–H 1.10 Å, order 0.98"], "charges_e": ["Zn +0.48", "C -0.14"], "dipole_D": 0.13, "symmetry_number": 2}, "O": {"spin": "triplet", "dipole_D": 0.0, "symmetry_number": 1}, "Zn(C2H4)(C2H5)": {"spin": "doublet", "charges_e": ["Zn +0.46"], "dipole_D": 0.28, "symmetry_number": 1}, "OH": {"spin": "doublet", "reacting_bonds": ["O–H 0.98 Å, order 0.99"], "charges_e": ["O -0.17"], "dipole_D": 1.75, "symmetry_number": 1}}, "reaction_enthalpy_at_298_K_kJ_mol": {"ωB97M-V": -41.0, "PW6B95-D3(BJ)": -44.3, "PBE0-D3(BJ)": -47.9, "r²SCAN-D4": -67.2, "CCSD(T)": -35.3, "range": "31.9 kJ/mol, 68% of their mean size", "signs": "agree"}, "of_which_zero_point_kJ_mol": -15.4, "reaction_entropy_at_298_K_J_mol_K": 25.3, "ωB97M-V_reaction_free_energy_at_1_bar_kJ_mol": {"100 °C": -50.5, "200 °C": -53.3, "300 °C": -56.4, "400 °C": -59.5}, "paths": [{"whole_spin": "triplet", "tries": 224, "path": "The lowest found. A lower one may exist.", "stages": [{"saddle_between": "the reactants' complex and the products' complex, by descents on the potential, whose saddle is like this one", "imaginary_mode_cm-1": "1559i", "enthalpy_over_the_free_reactants_at_298_K_kJ_mol": {"ωB97M-V": -92.2, "PW6B95-D3(BJ)": -106.6, "PBE0-D3(BJ)": -113.7, "r²SCAN-D4": -157.1, "CCSD(T)": -91.0, "range": "66.1 kJ/mol, 59% of their mean size", "signs": "agree"}, "of_which_zero_point_kJ_mol": -17.6, "entropy_at_298_K_J_mol_K": -115.3, "parting": ["C–H 1.36 Å, order 0.51"], "forming": ["O–H 1.16 Å, order 0.51"], "other_bonds_between_the_two": ["Zn–O 1.83 Å, order 0.85", "C–O 2.41 Å, order 0.14"], "charge_on_the_first_reactants_atoms_e": 0.37, "spin_on_them": 1.39, "structure_Å": "Zn 0.00 0.00 0.00; C -2.35 0.32 0.02; H -2.53 -0.05 -1.00; H -2.33 1.42 0.13; C -2.76 -0.52 1.19; H -1.56 -1.01 1.61; H -3.14 0.03 2.07; H -3.34 -1.41 0.96; C 0.92 0.94 -1.44; H 1.70 0.29 -1.85; H 1.45 1.80 -1.00; C -0.01 1.42 -2.56; H -0.53 0.58 -3.05; H 0.53 1.96 -3.35; H -0.80 2.10 -2.19; O -0.42 -1.03 1.45"}], "lowest_complexes_found": [{"what": "the products' complex", "enthalpy_over_the_free_reactants_at_298_K_kJ_mol": {"ωB97M-V": -202.7, "PW6B95-D3(BJ)": -207.2, "PBE0-D3(BJ)": -209.8, "r²SCAN-D4": -248.0, "range": "45.3 kJ/mol, 21% of their mean size", "signs": "agree"}, "entropy_at_298_K_J_mol_K": -91.5, "parting": ["C–H 4.90 Å, order 0.00"], "forming": ["O–H 0.96 Å, order 0.96"], "other_bonds_between_the_two": ["Zn–O 1.81 Å, order 0.94"], "charge_on_the_first_reactants_atoms_e": 0.47, "spin_on_them": 1.97}, {"what": "the reactants' complex", "enthalpy_over_the_free_reactants_at_298_K_kJ_mol": {"ωB97M-V": -116.4, "PW6B95-D3(BJ)": -121.0, "PBE0-D3(BJ)": -121.8, "r²SCAN-D4": -154.9, "range": "38.5 kJ/mol, 30% of their mean size", "signs": "agree"}, "entropy_at_298_K_J_mol_K": -99.8, "parting": ["C–H 1.10 Å, order 0.95"], "forming": ["O–H 2.33 Å, order 0.00"], "other_bonds_between_the_two": ["Zn–O 1.83 Å, order 0.89"], "charge_on_the_first_reactants_atoms_e": 0.36, "spin_on_them": 1.04}]}], "rates": {"°C": [100, 200, 300, 400], "log10_rate_constant_cm3_per_molecule_and_s": {"ωB97M-V": [-9.2, -9.2, -9.1, -9.1], "PW6B95-D3(BJ)": [-9.2, -9.2, -9.1, -9.1], "PBE0-D3(BJ)": [-9.2, -9.2, -9.1, -9.1], "r²SCAN-D4": [-9.2, -9.2, -9.1, -9.1], "CCSD(T)": [-9.2, -9.2, -9.1, -9.1], "range": [0.0, 0.0, 0.0, 0.0]}, "ωB97M-V_log10_chance_per_collision": [0.0, 0.0, 0.0, 0.0], "ωB97M-V_limited_at_300_°C_by": "the reactants' meeting, so this is only a ceiling, and the need to line up can make the real rate far lower", "ωB97M-V_tunnelling_factor_at_the_highest_saddle": [1.0, 1.0, 1.0, 1.0]}, "doubts": ["Some of these results are doubtful; see the notes after them."], "notes_on_the_results": {"doubts": ["Its highest saddle lies below the free reactants in electronic energy, where transition-state theory overstates the rate. No barrier was sought on the way into the complex before it.", "At 100 °C and 1 bar a complex's free energy in ωB97M-V is 118 kJ/mol under both the free reactants' and the products'. So once collisions have cooled it the pair can be held there, and the products may come far more slowly than this rate, which counts only free reactants."]}, "run_times": ["search over shapes, conformers and spins, with the learned potential OrbMol-v2, 3 runs (2 to 15 atoms): 9 to 35 s each on 4 vCPUs (AMD EPYC, Intel Xeon).", "ωB97X-D3(BJ) relaxations and vibrations, and single points in four functionals, in PySCF (15 atoms): 303 s on 8 vCPUs (AMD EPYC).", "ωB97X-D3(BJ) relaxations and vibrations, and single points in four functionals, in PySCF, 3 runs (1 to 14 atoms): 5 to 999 s each on 4 vCPUs (AMD EPYC, Intel Xeon).", "search for a reaction's path, with the learned potential OrbMol-v2, 2 runs (16 atoms): 274 to 334 s each on 16 vCPUs (AMD EPYC, Intel Xeon).", "ωB97X-D3(BJ) saddle search and vibrations, and single points in four functionals, in PySCF (16 atoms): 928 s on 8 vCPUs (AMD EPYC).", "ωB97X-D3(BJ) relaxation of a complex, its vibrations, and single points in four functionals, in PySCF, 2 runs (16 atoms): 928 to 1,016 s each on 8 vCPUs (AMD EPYC).", "CCSD(T) in a triple-zeta basis, and MP2 in that and a quadruple-zeta one, in PySCF, 2 runs (14 to 16 atoms): 4,514 to 11,537 s each on 32 vCPUs (AMD EPYC).", "CCSD(T) in a triple-zeta basis, and MP2 in that and a quadruple-zeta one, in PySCF (15 atoms): 1,568 s on 16 vCPUs (AMD EPYC).", "CCSD(T) in a triple-zeta basis, and MP2 in that and a quadruple-zeta one, in PySCF, 2 runs (1 to 2 atoms): 5 s each on 4 vCPUs (AMD EPYC)."]}